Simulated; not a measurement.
{"material": "amorphous Al₆₅Sc₂₂La₁₃ oxide", "family": "silicate, aluminate and oxynitride glasses", "design": {"Al": 65, "Mg": 0, "Sr": 0, "La": 13, "Y": 0, "Sc": 22, "Ta": 0, "Ti": 0, "nitrogen": 0}, "nominal_atomic_percent": {"Al": 26.0, "Sc": 8.8, "La": 5.2, "O": 60.0}, "method": "One small cell of this glass, which a learned potential quenched from the melt. r²SCAN in the DFT code relaxed the atoms without spin, in a cell whose volume the potential had set, and HSE06 was run on the result. A gap lies between a cell's highest filled and lowest empty levels at Γ, so tail and defect states count. The formation energy is from the elements' crystals and O₂ and N₂ molecules, with no correction. The quench is many orders of magnitude faster than any real melt's, and the glass has no hydrogen or pores, so a deposited film may be denser or lighter. This composition may crystallise or unmix when it is really melted.", "check_against_measurements": "None of these values has been checked against measurements.", "atoms_in_the_cell": {"Al": 20, "La": 5, "O": 48, "Sc": 7}, "shows_crystalline_order": false, "formation_energy_ev_per_atom": -3.344, "r2scan_gap_ev": 4.402, "hse06_gap_ev": 5.494, "relaxation": {"converged": true, "steps": 8, "energy_change_ev": -0.093, "largest_force_left_ev_per_angstrom": 0.027}, "structure_from_the_learned_potential": {"cubic_cell_side_angstrom": 10.054, "positions_angstrom": {"Al": [[2.974, 9.623, 7.958], [5.093, 1.805, 6.958], [6.724, 4.045, 5.578], [7.98, 1.356, 5.771], [2.299, 1.768, 6.459], [5.469, 9.673, 2.686], [5.293, 9.316, 5.381], [7.667, 7.079, 6.259], [1.871, 5.687, 4.451], [4.088, 3.383, 4.244], [9.768, 1.24, 8.144], [9.544, 2.849, 0.653], [2.422, 3.17, 2.156], [9.712, 4.842, 2.956], [4.644, 5.062, 9.95], [5.3, 8.165, 0.018], [1.054, 7.637, 2.154], [2.409, 0.234, 3.646], [7.896, 0.204, 1.0], [8.19, 9.045, 3.794]], "La": [[0.548, 8.7, 5.983], [6.579, 3.56, 2.251], [8.376, 6.445, 9.937], [3.96, 6.764, 6.878], [4.342, 1.534, 0.17]], "O": [[4.913, 5.276, 1.637], [2.874, 3.384, 0.459], [5.02, 8.267, 1.759], [8.654, 7.831, 4.989], [6.022, 1.196, 8.51], [3.827, 9.184, 6.427], [4.132, 9.901, 3.83], [1.467, 3.252, 6.916], [8.901, 0.488, 4.463], [1.317, 0.445, 7.587], [2.563, 7.02, 1.385], [6.227, 0.799, 1.615], [1.56, 0.941, 5.039], [8.305, 7.609, 7.816], [6.452, 9.111, 3.992], [6.247, 0.641, 6.095], [5.571, 3.542, 9.825], [1.408, 8.864, 3.36], [0.552, 3.699, 1.862], [7.453, 2.709, 4.701], [5.977, 3.384, 7.039], [3.88, 2.326, 5.624], [2.111, 7.99, 7.931], [8.501, 9.049, 2.113], [3.529, 1.42, 7.86], [7.839, 5.311, 6.133], [5.435, 4.488, 4.462], [8.236, 3.832, 10.05], [8.176, 5.229, 2.299], [5.496, 6.561, 9.348], [1.078, 5.947, 5.974], [8.837, 0.131, 6.948], [4.065, 9.223, 9.342], [4.233, 2.643, 2.64], [6.032, 7.827, 6.272], [3.228, 5.404, 8.856], [6.943, 8.818, 9.961], [2.574, 4.208, 3.707], [0.489, 2.324, 9.378], [3.334, 6.676, 4.56], [8.481, 0.776, 9.411], [8.777, 1.757, 1.824], [1.831, 1.499, 2.519], [0.423, 5.351, 8.932], [0.178, 7.548, 0.622], [8.746, 2.548, 7.138], [0.706, 6.228, 3.207], [9.918, 3.815, 4.397]], "Sc": [[1.703, 6.818, 9.511], [7.308, 9.535, 8.104], [10.033, 1.893, 3.512], [1.754, 3.852, 8.845], [7.164, 2.867, 8.656], [4.068, 6.702, 2.627], [9.871, 4.381, 6.349]]}}, "structure_relaxed_by_dft": {"cubic_cell_side_angstrom": 10.054, "positions_angstrom": {"Al": [[2.977, 9.613, 7.964], [5.093, 1.822, 6.955], [6.706, 4.054, 5.548], [7.966, 1.363, 5.751], [2.307, 1.772, 6.466], [5.486, 9.684, 2.694], [5.305, 9.303, 5.398], [7.68, 7.067, 6.256], [1.892, 5.683, 4.453], [4.093, 3.377, 4.214], [9.765, 1.249, 8.146], [9.528, 2.865, 0.641], [2.409, 3.162, 2.154], [9.724, 4.839, 2.949], [4.631, 5.103, 9.957], [5.286, 8.186, 0.01], [1.101, 7.619, 2.196], [2.414, 0.23, 3.667], [7.891, 0.174, 0.984], [8.191, 9.019, 3.782]], "La": [[0.539, 8.736, 6.005], [6.591, 3.574, 2.234], [8.361, 6.517, 10.037], [3.959, 6.745, 6.887], [4.355, 1.563, 0.171]], "O": [[4.946, 5.301, 1.636], [2.849, 3.369, 0.46], [5.039, 8.278, 1.754], [8.667, 7.828, 4.988], [6.056, 1.255, 8.513], [3.832, 9.164, 6.435], [4.137, 9.909, 3.826], [1.45, 3.241, 6.931], [8.881, 0.495, 4.422], [1.32, 0.433, 7.622], [2.602, 6.991, 1.423], [6.235, 0.805, 1.609], [1.573, 0.905, 5.077], [8.315, 7.62, 7.81], [6.454, 9.095, 4.005], [6.242, 0.634, 6.118], [5.54, 3.582, 9.799], [1.408, 8.866, 3.385], [0.535, 3.68, 1.862], [7.403, 2.7, 4.675], [5.941, 3.422, 7.007], [3.878, 2.336, 5.61], [2.11, 7.973, 7.93], [8.449, 8.984, 2.093], [3.536, 1.413, 7.844], [7.849, 5.296, 6.118], [5.424, 4.51, 4.432], [8.199, 3.831, 0.018], [8.196, 5.269, 2.302], [5.481, 6.587, 9.338], [1.081, 5.889, 5.975], [8.846, 0.148, 6.919], [4.039, 9.235, 9.365], [4.233, 2.639, 2.612], [6.037, 7.798, 6.264], [3.211, 5.409, 8.871], [6.933, 8.826, 9.94], [2.575, 4.2, 3.702], [0.464, 2.346, 9.369], [3.345, 6.67, 4.559], [8.517, 0.695, 9.395], [8.787, 1.726, 1.791], [1.819, 1.49, 2.547], [0.436, 5.361, 9.003], [0.228, 7.555, 0.663], [8.718, 2.559, 7.132], [0.712, 6.216, 3.232], [9.898, 3.765, 4.372]], "Sc": [[1.717, 6.818, 9.537], [7.34, 9.543, 8.102], [10.016, 1.864, 3.455], [1.741, 3.863, 8.858], [7.13, 2.94, 8.624], [4.128, 6.713, 2.654], [9.872, 4.344, 6.3]]}}, "run_times": ["a learned potential's quench at 7 K/ps in LAMMPS, 4 melts to a run, 4 runs (400 atoms): 2,613 to 4,777 s each on 4 vCPUs (AMD EPYC).", "a learned potential's quench of 6 small cells in LAMMPS (80 atoms): 295 s on 4 vCPUs (AMD EPYC).", "r²SCAN relaxation, 6 runs (80 atoms): 22 to 68 s each on 16 vCPUs (Intel Xeon).", "r²SCAN single point, 6 runs (80 atoms): 10 to 18 s each on 16 vCPUs (Intel Xeon).", "HSE06 single point, 6 runs (80 atoms): 17 to 36 s each on 16 vCPUs (Intel Xeon)."]}